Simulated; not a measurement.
{"series": "Single impacts of Ar at 25 eV on amorphous SiO₂ with 2.1 OSiMe₃ and 2.1 OH per nm², along the normal", "what_changes": "the aim", "about": "These values are gathered from the members' own records, and the series may have further members that aren't given here. A pair of members is compared in the methods that have both. The methods disagree on it if two put it in opposite orders, each by more than any stated margin, and it's otherwise too close to tell if one is within that margin. Signs are counted likewise. A percentage is null where the mean size is within the margin. Agreement between methods doesn't show that they're right.", "quantities": [{"quantity": "the projectile's greatest depth beneath the host's highest atom, in Å", "methods_and_checks": ["Each value is from one trajectory of a neutral atom into a slab at rest, by Born–Oppenheimer dynamics in VASP in the functional that is named. It hasn't been checked against measurements."], "members": [{"member": "a point 0.1 Å from the highest Si atom", "note": "Its own record lists a doubt.", "r²SCAN": -1.31}, {"member": "point 1 of an evenly scattered sequence", "note": "Its own record lists a doubt.", "r²SCAN": 3.6}]}, {"quantity": "the greatest kinetic energy of any of the slab's atoms, in eV", "methods_and_checks": ["Each value is from one trajectory of a neutral atom into a slab at rest, by Born–Oppenheimer dynamics in VASP in the functional that is named. It hasn't been checked against measurements."], "members": [{"member": "a point 0.1 Å from the highest Si atom", "note": "Its own record lists a doubt.", "r²SCAN": 4.92}, {"member": "point 1 of an evenly scattered sequence", "note": "Its own record lists a doubt.", "r²SCAN": 6.67}]}, {"quantity": "the potential energy at the step with the greatest force on the projectile, in eV", "methods_and_checks": ["Single points in VASP on structures from one r²SCAN trajectory for each member, counted from the slab at rest and the projectile far away. All the methods share those structures, and what an impact leaves is partly chance, so their agreement doesn't make a jump between members a trend. No such energy has been checked against a measurement."], "members": [{"member": "a point 0.1 Å from the highest Si atom", "note": "Its own record lists a doubt.", "r²SCAN": 13.45, "r²SCAN+rVV10": 13.31, "PBEsol": 12.83, "RPBE": 14.03}, {"member": "point 1 of an evenly scattered sequence", "note": "Its own record lists a doubt.", "r²SCAN": 6.9, "r²SCAN+rVV10": 6.74, "PBEsol": 6.5, "RPBE": 7.57, "HSE06": 6.96}], "agreement": {"margin": 0.2, "all methods": {"on_each_member's_sign": {"agree": 2, "disagree": 0}, "on_each_pair's_order": {"agree": 1, "disagree": 0}}, "r²SCAN+rVV10 against r²SCAN": {"on_each_member's_sign": {"agree": 2, "disagree": 0}, "on_each_pair's_order": {"agree": 1, "disagree": 0}, "mean_difference": -0.15, "mean_absolute_difference_as_percent_of_the_mean_size": 1.5, "mean_absolute_difference_in_changes_between_members_as_percent_of_their_mean_size": 0.3}, "PBEsol against r²SCAN": {"on_each_member's_sign": {"agree": 2, "disagree": 0}, "on_each_pair's_order": {"agree": 1, "disagree": 0}, "mean_difference": -0.51, "mean_absolute_difference_as_percent_of_the_mean_size": 5.0, "mean_absolute_difference_in_changes_between_members_as_percent_of_their_mean_size": 3.4}, "RPBE against r²SCAN": {"on_each_member's_sign": {"agree": 2, "disagree": 0}, "on_each_pair's_order": {"agree": 1, "disagree": 0}, "mean_difference": 0.625, "mean_absolute_difference_as_percent_of_the_mean_size": 6.1, "mean_absolute_difference_in_changes_between_members_as_percent_of_their_mean_size": 1.4}}}, {"quantity": "the lasting energy of the relaxed slab and of all that left it, in eV", "methods_and_checks": ["Single points in VASP on structures from one r²SCAN trajectory for each member, counted from the slab at rest and the projectile far away. All the methods share those structures, and what an impact leaves is partly chance, so their agreement doesn't make a jump between members a trend. No such energy has been checked against a measurement. The periodic cells are small, which can change what leaves and the damage. Such cells were tested against much larger ones with Ar, on a learned potential. Where either cell lost an atom off its top, both lost as many in about 70%. The counts of broken bonds differed by 28% of their mean. Bonds are judged by distance."], "members": [{"member": "a point 0.1 Å from the highest Si atom", "note": "Its own record lists a doubt.", "r²SCAN": 3.88, "r²SCAN+rVV10": 4.03, "PBEsol": 4.2, "RPBE": 3.56}, {"member": "point 1 of an evenly scattered sequence", "note": "Its own record lists a doubt.", "r²SCAN": 3.16, "r²SCAN+rVV10": 3.04, "PBEsol": 2.91, "RPBE": 2.92}], "agreement": {"margin": 0.3, "all methods": {"on_each_member's_sign": {"agree": 2, "disagree": 0}, "on_each_pair's_order": {"agree": 1, "disagree": 0}}, "r²SCAN+rVV10 against r²SCAN": {"on_each_member's_sign": {"agree": 2, "disagree": 0}, "on_each_pair's_order": {"agree": 1, "disagree": 0}, "mean_difference": 0.015, "mean_absolute_difference_as_percent_of_the_mean_size": 3.8, "mean_absolute_difference_in_changes_between_members_as_percent_of_their_mean_size": 37.5}, "PBEsol against r²SCAN": {"on_each_member's_sign": {"agree": 2, "disagree": 0}, "on_each_pair's_order": {"agree": 1, "disagree": 0}, "mean_difference": 0.035, "mean_absolute_difference_as_percent_of_the_mean_size": 8.1, "mean_absolute_difference_in_changes_between_members_as_percent_of_their_mean_size": 79.2}, "RPBE against r²SCAN": {"on_each_member's_sign": {"agree": 2, "disagree": 0}, "on_each_pair's_order": {"agree": 1, "disagree": 0}, "mean_difference": -0.28, "mean_absolute_difference_as_percent_of_the_mean_size": 8.0, "mean_absolute_difference_in_changes_between_members_as_percent_of_their_mean_size": 11.1}}}]}